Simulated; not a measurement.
{"series": "Thermal ALD from [CuI]3 and Al(C2H5)3", "what_changes": "the film or its face", "about": "These values are gathered from the members' own records, and the series may have further members that aren't given here. A pair of members is compared in the methods that have both. The methods disagree on it if two put it in opposite orders, each by more than any stated margin, and it's otherwise too close to tell if one is within that margin. Signs are counted likewise. A percentage is null where the mean size is within the margin. Agreement between methods doesn't show that they're right.", "quantities": [{"quantity": "the lowest temperature at which the film grows, limited or not, in K", "methods_and_checks": ["Our own mean-field simulations of thermal ALD on one face of the film, every 25 °C from 50 to 650 °C, with rate constants from plane-wave DFT: rev-vdW-DF2's structures and vibrations, and each functional's single points. Doses are 10 Pa of the precursor for 2 s and 100 Pa of each co-reactant for 10 s. optB88-vdW is close kin to rev-vdW-DF2, and RPBE has no dispersion, which can give a molecule a false barrier to landing. The model has only the film's own surface and buries free carbon only where a quantity says so, so it can miss the decomposition that ends a real window. It assumes that by-products never return, so that an uphill cycle can run, that a dose of Si or B limits itself, and that just one layer of a compound film can react in a cycle, and mixes freely. It also assumes that H and a co-reactant's own species don't crowd the precursor's, though in DFT's layers they do. Many windows rest on that, so a note gives rev-vdW-DF2's value with shared crowding where it differs. Each cycle has its own list of steps, whose choice can change a carbon-bearing precursor's growth hundreds of times, and decide whether there is any. A full layer can jam, since a step's products need their whole size in it, which can give a false lack of growth. Growth can be very sensitive to those sizes: making one residue 7% smaller cut one cycle's a hundredfold, and giving fragments that differ only in H their own sizes, in place of one, moved some onsets by over 200 K, in several functionals alike. Growth counts as the film's where it's near its composition, the precursor doesn't go on depositing with its residues, and no one foreign solid stays favoured, with over one atom a nm² of its foreign elements on the face, through all the doses (in unlimited growth, the precursor's) of the last cycle, or of most of the last ones where they swing. One usually is after some dose, so a real film may be impure. Growth doesn't count as self-limited where a longer dose of the precursor, or of a co-reactant with Al or Zn, was found to raise the deposit steeply, to several layers. All four functionals put every checked deposition from a halide, a carbonyl or RuO4 too far uphill, by about half of its enthalpy's mean size, so a lack of growth, or etching, may be false even where they agree. This model missed our pass mark against published processes (70% of each outcome right, and temperatures within 50 K, better than guessing their median and 75% in order). So did an earlier version, whose cases guided its changes. It ran at its own doses, on flat faces, and is fitted to no case, but wasn't built blind to any. Growth counted, self-limited or not, at any temperature that the paper tried, unless one foreign solid stayed favoured. The figures are rev-vdW-DF2's. Its new cases are too few for a pass. Of 6 processes that grew the metal, it grew it in 3, but all of those are just old cases with one more dose. In 6 that grew an oxide or a nitride, it grew no metal, but nothing else either. For 7 precursors, its temperatures of decomposition were a mean 219 K from the published ones (42% of the absolute temperature; +162 K with its sign), or 120 K (23%; +40 K) if their carbon can become graphite, against 85 K for guessing their median. Many of the published ones are only upper bounds, and one is disputed. On the old cases, which are no test of the changes, it grew the metal in 19 of the 24 that did (RPBE in 4, and rev-vdW-DF2 in 2 if every adsorbate crowds every other), and wrongly in 3 of the 11 that didn't. It was off by 78 K (16%; +58 K) in 18 lowest reported temperatures of growth, against 47 K for guessing, and by 267 K (50%; +255 K) in 8 of decomposition, or 126 K (24%; +37 K) with graphite, against 86 K. Temperatures outside 50 to 650 °C count as those ends, and without graphite 9 of the 15 precursors didn't decompose below 650 °C. Most of the processes that grew the metal burn the ligands of Ru, Rh or Ir, and none confirms the model's growth from a chloride, or of a silicide or an aluminide. The model also missed our pass mark on published processes for Co, Cu, Ni, Pt, W and four nitrides, with no silicide or aluminide among them. They were listed beforehand, but the model was then changed after runs on closely related cycles, and a few weren't calculated. In rev-vdW-DF2 it grew the metal in 13 of 15 that did (7 if every adsorbate crowds every other, and 4 in RPBE), though two of those were only a Cu precursor's own decomposition. The count stayed at 13 until more of nitrogen's steps were added, which made it 14, but that came after these results had been seen, so the gain is no test. It grew the metal in just 2 of 12 more that had been set aside as poorer tests. It grew a conducting nitride in 2 of 10 that did, and only from 450 °C. Of 28 that gave an oxide, another nitride or nothing, it wrongly grew the conductor in 11 (4 with that crowding), and nothing in 14. With O₂ or O₃ as the only co-reactant, all 12 processes of Co, Cu, Ni and W really gave oxides, but it gave the metal in 7. It was off by a mean 122 K (23% of the absolute temperature; +89 K with its sign) in 11 lowest reported temperatures of growth, most of all on the nitrides, against 79 K for guessing their median. In 11 temperatures of decomposition, many only bounds and none on Cu or Ni, it was off by 264 K (51%; +264 K), or 135 K (26%; +84 K) with graphite, against 66 K. Those figures count as 650 °C the 2 that didn't grow below that, and the 7 that didn't decompose (1 with graphite)."], "members": [{"member": "η₂-CuAl(001)", "note": "With shared crowding, 823 K. For this halide the functionals may err downhill. rev-vdW-DF2's enthalpy of 1/4 [CuI]4(g) → Cu(s) + 1/2 I2(g) at 25 °C is 0.16 eV, 62% under ωB97M-V's 0.42 (which uses the metal's measured sublimation), and optB88-vdW's is near it. So their growth, above all by the precursor alone, may be false or begin too cold. Any metal from the precursor by itself grows at this compound face's rates, though it would soon cover the face, so such growth may be false. In rev-vdW-DF2 CuI's dose is over 10,000 times its vapour pressure at 50 to 175 °C, so it would probably just condense there. The model doesn't let it, so any growth there may be false.", "rev-vdW-DF2": 748.0, "r²SCAN+rVV10": 798.0, "optB88-vdW": 748.0, "RPBE": 573.0}, {"member": "θ-CuAl₂(001)", "note": "None up to 923 K in rev-vdW-DF2, r²SCAN+rVV10, optB88-vdW and RPBE. The cycles already deposit from 848 K in rev-vdW-DF2 (solid C), 798 K in r²SCAN+rVV10 (solid C) and 848 K in optB88-vdW (solid C), and only the favouring of that solid keeps this from counting. How much of it would form wasn't calculated. For this halide the functionals may err downhill. rev-vdW-DF2's enthalpy of 1/4 [CuI]4(g) → Cu(s) + 1/2 I2(g) at 25 °C is 0.16 eV, 62% under ωB97M-V's 0.42 (which uses the metal's measured sublimation), and optB88-vdW's is near it. So their growth, above all by the precursor alone, may be false or begin too cold. Any metal from the precursor by itself grows at this compound face's rates, though it would soon cover the face, so such growth may be false. In RPBE the equations couldn't be integrated at some temperatures up to 400 °C, which count as giving no growth. In rev-vdW-DF2 CuI's dose is over 10,000 times its vapour pressure at 50 to 175 °C, so it would probably just condense there. The model doesn't let it, so any growth there may be false. At 200 to 225 °C in optB88-vdW the cycles don't settle, but swing, and their mean is given. Such swings need the model's uniform layer, and may not be real. In rev-vdW-DF2 at 175 to 200 °C a dose converts or removes nearly all of the main solid in the one layer within reach, so with a deeper reach it might go on. Near or below the simulated amounts of Cu*, C2H5* and CH*, DFT's layers rebuild the face or react, so their saturation is unsure, and a real face may go on reacting."}, {"member": "θ-CuAl₂(101)", "note": "None up to 923 K in r²SCAN+rVV10 and RPBE. With shared crowding, none. The cycles already deposit from 848 K in r²SCAN+rVV10 (solid C), and only the favouring of that solid keeps this from counting. How much of it would form wasn't calculated. For this halide the functionals may err downhill. rev-vdW-DF2's enthalpy of 1/4 [CuI]4(g) → Cu(s) + 1/2 I2(g) at 25 °C is 0.16 eV, 62% under ωB97M-V's 0.42 (which uses the metal's measured sublimation), and optB88-vdW's is near it. So their growth, above all by the precursor alone, may be false or begin too cold. Any metal from the precursor by itself grows at this compound face's rates, though it would soon cover the face, so such growth may be false. In rev-vdW-DF2 CuI's dose is over 10,000 times its vapour pressure at 50 to 175 °C, so it would probably just condense there. The model doesn't let it, so any growth there may be false. Near or below the simulated amounts of Cu* and I*, DFT's layers rebuild the face or react, so their saturation is unsure, and a real face may go on reacting.", "rev-vdW-DF2": 773.0, "optB88-vdW": 773.0}], "agreement": {"margin": 25.0, "all methods but RPBE": {"on_each_member's_sign": {"agree": 2, "disagree": 0}, "on_each_pair's_order": {"agree": 0, "disagree": 0, "too_close_to_tell": 1}}, "all methods": {"on_each_member's_sign": {"agree": 2, "disagree": 0}, "on_each_pair's_order": {"agree": 0, "disagree": 0, "too_close_to_tell": 1}}, "optB88-vdW against rev-vdW-DF2": {"on_each_member's_sign": {"agree": 2, "disagree": 0}, "on_each_pair's_order": {"agree": 0, "disagree": 0, "too_close_to_tell": 1}, "mean_difference": 0.0, "mean_absolute_difference_as_percent_of_the_mean_size": 0.0, "mean_absolute_difference_in_changes_between_members_as_percent_of_their_mean_size": null}}}, {"quantity": "the lowest temperature at which the precursor by itself goes on depositing its metal, or a carbide, nitride, oxide or phosphide of it, in K", "methods_and_checks": ["Our own mean-field simulations of thermal ALD on one face of the film, every 25 °C from 50 to 650 °C, with rate constants from plane-wave DFT: rev-vdW-DF2's structures and vibrations, and each functional's single points. Doses are 10 Pa of the precursor for 2 s and 100 Pa of each co-reactant for 10 s. optB88-vdW is close kin to rev-vdW-DF2, and RPBE has no dispersion, which can give a molecule a false barrier to landing. The model has only the film's own surface and buries free carbon only where a quantity says so, so it can miss the decomposition that ends a real window. It assumes that by-products never return, so that an uphill cycle can run, that a dose of Si or B limits itself, and that just one layer of a compound film can react in a cycle, and mixes freely. It also assumes that H and a co-reactant's own species don't crowd the precursor's, though in DFT's layers they do. Many windows rest on that, so a note gives rev-vdW-DF2's value with shared crowding where it differs. Each cycle has its own list of steps, whose choice can change a carbon-bearing precursor's growth hundreds of times, and decide whether there is any. A full layer can jam, since a step's products need their whole size in it, which can give a false lack of growth. Growth can be very sensitive to those sizes: making one residue 7% smaller cut one cycle's a hundredfold, and giving fragments that differ only in H their own sizes, in place of one, moved some onsets by over 200 K, in several functionals alike. Growth counts as the film's where it's near its composition, the precursor doesn't go on depositing with its residues, and no one foreign solid stays favoured, with over one atom a nm² of its foreign elements on the face, through all the doses (in unlimited growth, the precursor's) of the last cycle, or of most of the last ones where they swing. One usually is after some dose, so a real film may be impure. Growth doesn't count as self-limited where a longer dose of the precursor, or of a co-reactant with Al or Zn, was found to raise the deposit steeply, to several layers. All four functionals put every checked deposition from a halide, a carbonyl or RuO4 too far uphill, by about half of its enthalpy's mean size, so a lack of growth, or etching, may be false even where they agree. This model missed our pass mark against published processes (70% of each outcome right, and temperatures within 50 K, better than guessing their median and 75% in order). So did an earlier version, whose cases guided its changes. It ran at its own doses, on flat faces, and is fitted to no case, but wasn't built blind to any. Growth counted, self-limited or not, at any temperature that the paper tried, unless one foreign solid stayed favoured. The figures are rev-vdW-DF2's. Its new cases are too few for a pass. Of 6 processes that grew the metal, it grew it in 3, but all of those are just old cases with one more dose. In 6 that grew an oxide or a nitride, it grew no metal, but nothing else either. For 7 precursors, its temperatures of decomposition were a mean 219 K from the published ones (42% of the absolute temperature; +162 K with its sign), or 120 K (23%; +40 K) if their carbon can become graphite, against 85 K for guessing their median. Many of the published ones are only upper bounds, and one is disputed. On the old cases, which are no test of the changes, it grew the metal in 19 of the 24 that did (RPBE in 4, and rev-vdW-DF2 in 2 if every adsorbate crowds every other), and wrongly in 3 of the 11 that didn't. It was off by 78 K (16%; +58 K) in 18 lowest reported temperatures of growth, against 47 K for guessing, and by 267 K (50%; +255 K) in 8 of decomposition, or 126 K (24%; +37 K) with graphite, against 86 K. Temperatures outside 50 to 650 °C count as those ends, and without graphite 9 of the 15 precursors didn't decompose below 650 °C. Most of the processes that grew the metal burn the ligands of Ru, Rh or Ir, and none confirms the model's growth from a chloride, or of a silicide or an aluminide. The model also missed our pass mark on published processes for Co, Cu, Ni, Pt, W and four nitrides, with no silicide or aluminide among them. They were listed beforehand, but the model was then changed after runs on closely related cycles, and a few weren't calculated. In rev-vdW-DF2 it grew the metal in 13 of 15 that did (7 if every adsorbate crowds every other, and 4 in RPBE), though two of those were only a Cu precursor's own decomposition. The count stayed at 13 until more of nitrogen's steps were added, which made it 14, but that came after these results had been seen, so the gain is no test. It grew the metal in just 2 of 12 more that had been set aside as poorer tests. It grew a conducting nitride in 2 of 10 that did, and only from 450 °C. Of 28 that gave an oxide, another nitride or nothing, it wrongly grew the conductor in 11 (4 with that crowding), and nothing in 14. With O₂ or O₃ as the only co-reactant, all 12 processes of Co, Cu, Ni and W really gave oxides, but it gave the metal in 7. It was off by a mean 122 K (23% of the absolute temperature; +89 K with its sign) in 11 lowest reported temperatures of growth, most of all on the nitrides, against 79 K for guessing their median. In 11 temperatures of decomposition, many only bounds and none on Cu or Ni, it was off by 264 K (51%; +264 K), or 135 K (26%; +84 K) with graphite, against 66 K. Those figures count as 650 °C the 2 that didn't grow below that, and the 7 that didn't decompose (1 with graphite)."], "members": [{"member": "η₂-CuAl(001)", "note": "For this halide the functionals may err downhill. rev-vdW-DF2's enthalpy of 1/4 [CuI]4(g) → Cu(s) + 1/2 I2(g) at 25 °C is 0.16 eV, 62% under ωB97M-V's 0.42 (which uses the metal's measured sublimation), and optB88-vdW's is near it. So their growth, above all by the precursor alone, may be false or begin too cold. Any metal from the precursor by itself grows at this compound face's rates, though it would soon cover the face, so such growth may be false. In rev-vdW-DF2 CuI's dose is over 10,000 times its vapour pressure at 50 to 175 °C, so it would probably just condense there. The model doesn't let it, so any growth there may be false.", "rev-vdW-DF2": 348.0, "r²SCAN+rVV10": 398.0, "optB88-vdW": 373.0, "RPBE": 498.0}, {"member": "θ-CuAl₂(001)", "note": "For this halide the functionals may err downhill. rev-vdW-DF2's enthalpy of 1/4 [CuI]4(g) → Cu(s) + 1/2 I2(g) at 25 °C is 0.16 eV, 62% under ωB97M-V's 0.42 (which uses the metal's measured sublimation), and optB88-vdW's is near it. So their growth, above all by the precursor alone, may be false or begin too cold. Any metal from the precursor by itself grows at this compound face's rates, though it would soon cover the face, so such growth may be false. In RPBE the equations couldn't be integrated at some temperatures up to 400 °C, which count as giving no growth. In rev-vdW-DF2 CuI's dose is over 10,000 times its vapour pressure at 50 to 175 °C, so it would probably just condense there. The model doesn't let it, so any growth there may be false. Near or below the simulated amounts of Cu*, DFT's layers rebuild the face or react, so their saturation is unsure, and a real face may go on reacting.", "rev-vdW-DF2": 398.0, "r²SCAN+rVV10": 498.0, "optB88-vdW": 398.0, "RPBE": 498.0}, {"member": "θ-CuAl₂(101)", "note": "Perhaps lower in rev-vdW-DF2 and r²SCAN+rVV10. For this halide the functionals may err downhill. rev-vdW-DF2's enthalpy of 1/4 [CuI]4(g) → Cu(s) + 1/2 I2(g) at 25 °C is 0.16 eV, 62% under ωB97M-V's 0.42 (which uses the metal's measured sublimation), and optB88-vdW's is near it. So their growth, above all by the precursor alone, may be false or begin too cold. Any metal from the precursor by itself grows at this compound face's rates, though it would soon cover the face, so such growth may be false. In rev-vdW-DF2 CuI's dose is over 10,000 times its vapour pressure at 50 to 175 °C, so it would probably just condense there. The model doesn't let it, so any growth there may be false. Near or below the simulated amounts of Cu* and I*, DFT's layers rebuild the face or react, so their saturation is unsure, and a real face may go on reacting.", "rev-vdW-DF2": 323.0, "r²SCAN+rVV10": 323.0, "optB88-vdW": 348.0, "RPBE": 498.0}], "agreement": {"margin": 25.0, "all methods but RPBE": {"on_each_member's_sign": {"agree": 3, "disagree": 0}, "on_each_pair's_order": {"agree": 1, "disagree": 0, "too_close_to_tell": 2}}, "all methods": {"on_each_member's_sign": {"agree": 3, "disagree": 0}, "on_each_pair's_order": {"agree": 0, "disagree": 0, "too_close_to_tell": 3}}, "r²SCAN+rVV10 against rev-vdW-DF2": {"on_each_member's_sign": {"agree": 3, "disagree": 0}, "on_each_pair's_order": {"agree": 2, "disagree": 0, "too_close_to_tell": 1}, "mean_difference": 50.0, "mean_absolute_difference_as_percent_of_the_mean_size": 14.0, "mean_absolute_difference_in_changes_between_members_as_percent_of_their_mean_size": 133.3}, "optB88-vdW against rev-vdW-DF2": {"on_each_member's_sign": {"agree": 3, "disagree": 0}, "on_each_pair's_order": {"agree": 1, "disagree": 0, "too_close_to_tell": 2}, "mean_difference": 16.7, "mean_absolute_difference_as_percent_of_the_mean_size": 4.7, "mean_absolute_difference_in_changes_between_members_as_percent_of_their_mean_size": 33.3}, "RPBE against rev-vdW-DF2": {"on_each_member's_sign": {"agree": 3, "disagree": 0}, "on_each_pair's_order": {"agree": 0, "disagree": 0, "too_close_to_tell": 3}, "mean_difference": 142.0, "mean_absolute_difference_as_percent_of_the_mean_size": 39.8, "mean_absolute_difference_in_changes_between_members_as_percent_of_their_mean_size": 100.0}}}, {"quantity": "the width of the film's window of self-limited growth up to 400 °C, in K (25 for each temperature in it)", "methods_and_checks": ["Our own mean-field simulations of thermal ALD on one face of the film, every 25 °C from 50 to 650 °C, with rate constants from plane-wave DFT: rev-vdW-DF2's structures and vibrations, and each functional's single points. Doses are 10 Pa of the precursor for 2 s and 100 Pa of each co-reactant for 10 s. optB88-vdW is close kin to rev-vdW-DF2, and RPBE has no dispersion, which can give a molecule a false barrier to landing. The model has only the film's own surface and buries free carbon only where a quantity says so, so it can miss the decomposition that ends a real window. It assumes that by-products never return, so that an uphill cycle can run, that a dose of Si or B limits itself, and that just one layer of a compound film can react in a cycle, and mixes freely. It also assumes that H and a co-reactant's own species don't crowd the precursor's, though in DFT's layers they do. Many windows rest on that, so a note gives rev-vdW-DF2's value with shared crowding where it differs. Each cycle has its own list of steps, whose choice can change a carbon-bearing precursor's growth hundreds of times, and decide whether there is any. A full layer can jam, since a step's products need their whole size in it, which can give a false lack of growth. Growth can be very sensitive to those sizes: making one residue 7% smaller cut one cycle's a hundredfold, and giving fragments that differ only in H their own sizes, in place of one, moved some onsets by over 200 K, in several functionals alike. Growth counts as the film's where it's near its composition, the precursor doesn't go on depositing with its residues, and no one foreign solid stays favoured, with over one atom a nm² of its foreign elements on the face, through all the doses (in unlimited growth, the precursor's) of the last cycle, or of most of the last ones where they swing. One usually is after some dose, so a real film may be impure. Growth doesn't count as self-limited where a longer dose of the precursor, or of a co-reactant with Al or Zn, was found to raise the deposit steeply, to several layers. All four functionals put every checked deposition from a halide, a carbonyl or RuO4 too far uphill, by about half of its enthalpy's mean size, so a lack of growth, or etching, may be false even where they agree. This model missed our pass mark against published processes (70% of each outcome right, and temperatures within 50 K, better than guessing their median and 75% in order). So did an earlier version, whose cases guided its changes. It ran at its own doses, on flat faces, and is fitted to no case, but wasn't built blind to any. Growth counted, self-limited or not, at any temperature that the paper tried, unless one foreign solid stayed favoured. The figures are rev-vdW-DF2's. Its new cases are too few for a pass. Of 6 processes that grew the metal, it grew it in 3, but all of those are just old cases with one more dose. In 6 that grew an oxide or a nitride, it grew no metal, but nothing else either. For 7 precursors, its temperatures of decomposition were a mean 219 K from the published ones (42% of the absolute temperature; +162 K with its sign), or 120 K (23%; +40 K) if their carbon can become graphite, against 85 K for guessing their median. Many of the published ones are only upper bounds, and one is disputed. On the old cases, which are no test of the changes, it grew the metal in 19 of the 24 that did (RPBE in 4, and rev-vdW-DF2 in 2 if every adsorbate crowds every other), and wrongly in 3 of the 11 that didn't. It was off by 78 K (16%; +58 K) in 18 lowest reported temperatures of growth, against 47 K for guessing, and by 267 K (50%; +255 K) in 8 of decomposition, or 126 K (24%; +37 K) with graphite, against 86 K. Temperatures outside 50 to 650 °C count as those ends, and without graphite 9 of the 15 precursors didn't decompose below 650 °C. Most of the processes that grew the metal burn the ligands of Ru, Rh or Ir, and none confirms the model's growth from a chloride, or of a silicide or an aluminide. The model also missed our pass mark on published processes for Co, Cu, Ni, Pt, W and four nitrides, with no silicide or aluminide among them. They were listed beforehand, but the model was then changed after runs on closely related cycles, and a few weren't calculated. In rev-vdW-DF2 it grew the metal in 13 of 15 that did (7 if every adsorbate crowds every other, and 4 in RPBE), though two of those were only a Cu precursor's own decomposition. The count stayed at 13 until more of nitrogen's steps were added, which made it 14, but that came after these results had been seen, so the gain is no test. It grew the metal in just 2 of 12 more that had been set aside as poorer tests. It grew a conducting nitride in 2 of 10 that did, and only from 450 °C. Of 28 that gave an oxide, another nitride or nothing, it wrongly grew the conductor in 11 (4 with that crowding), and nothing in 14. With O₂ or O₃ as the only co-reactant, all 12 processes of Co, Cu, Ni and W really gave oxides, but it gave the metal in 7. It was off by a mean 122 K (23% of the absolute temperature; +89 K with its sign) in 11 lowest reported temperatures of growth, most of all on the nitrides, against 79 K for guessing their median. In 11 temperatures of decomposition, many only bounds and none on Cu or Ni, it was off by 264 K (51%; +264 K), or 135 K (26%; +84 K) with graphite, against 66 K. Those figures count as 650 °C the 2 that didn't grow below that, and the 7 that didn't decompose (1 with graphite)."], "members": [{"member": "η₂-CuAl(001)", "note": "For this halide the functionals may err downhill. rev-vdW-DF2's enthalpy of 1/4 [CuI]4(g) → Cu(s) + 1/2 I2(g) at 25 °C is 0.16 eV, 62% under ωB97M-V's 0.42 (which uses the metal's measured sublimation), and optB88-vdW's is near it. So their growth, above all by the precursor alone, may be false or begin too cold. Any metal from the precursor by itself grows at this compound face's rates, though it would soon cover the face, so such growth may be false. In rev-vdW-DF2 CuI's dose is over 10,000 times its vapour pressure at 50 to 175 °C, so it would probably just condense there. The model doesn't let it, so any growth there may be false.", "rev-vdW-DF2": 0.0, "r²SCAN+rVV10": 0.0, "optB88-vdW": 0.0, "RPBE": 0.0}, {"member": "θ-CuAl₂(001)", "note": "For this halide the functionals may err downhill. rev-vdW-DF2's enthalpy of 1/4 [CuI]4(g) → Cu(s) + 1/2 I2(g) at 25 °C is 0.16 eV, 62% under ωB97M-V's 0.42 (which uses the metal's measured sublimation), and optB88-vdW's is near it. So their growth, above all by the precursor alone, may be false or begin too cold. Any metal from the precursor by itself grows at this compound face's rates, though it would soon cover the face, so such growth may be false. In RPBE the equations couldn't be integrated at some temperatures up to 400 °C, which count as giving no growth. In rev-vdW-DF2 CuI's dose is over 10,000 times its vapour pressure at 50 to 175 °C, so it would probably just condense there. The model doesn't let it, so any growth there may be false. At 200 to 225 °C in optB88-vdW the cycles don't settle, but swing, and their mean is given. Such swings need the model's uniform layer, and may not be real. In rev-vdW-DF2 at 175 to 200 °C a dose converts or removes nearly all of the main solid in the one layer within reach, so with a deeper reach it might go on. Near or below the simulated amounts of Cu*, C2H5* and CH*, DFT's layers rebuild the face or react, so their saturation is unsure, and a real face may go on reacting.", "rev-vdW-DF2": 0.0, "r²SCAN+rVV10": 0.0, "optB88-vdW": 0.0, "RPBE": 0.0}, {"member": "θ-CuAl₂(101)", "note": "For this halide the functionals may err downhill. rev-vdW-DF2's enthalpy of 1/4 [CuI]4(g) → Cu(s) + 1/2 I2(g) at 25 °C is 0.16 eV, 62% under ωB97M-V's 0.42 (which uses the metal's measured sublimation), and optB88-vdW's is near it. So their growth, above all by the precursor alone, may be false or begin too cold. Any metal from the precursor by itself grows at this compound face's rates, though it would soon cover the face, so such growth may be false. In rev-vdW-DF2 CuI's dose is over 10,000 times its vapour pressure at 50 to 175 °C, so it would probably just condense there. The model doesn't let it, so any growth there may be false. Near or below the simulated amounts of Cu* and I*, DFT's layers rebuild the face or react, so their saturation is unsure, and a real face may go on reacting.", "rev-vdW-DF2": 0.0, "r²SCAN+rVV10": 0.0, "optB88-vdW": 0.0, "RPBE": 0.0}], "agreement": {"margin": 25.0, "all methods but RPBE": {"on_each_member's_sign": {"agree": 0, "disagree": 0, "too_close_to_tell": 3}, "on_each_pair's_order": {"agree": 0, "disagree": 0, "too_close_to_tell": 3}}, "all methods": {"on_each_member's_sign": {"agree": 0, "disagree": 0, "too_close_to_tell": 3}, "on_each_pair's_order": {"agree": 0, "disagree": 0, "too_close_to_tell": 3}}, "r²SCAN+rVV10 against rev-vdW-DF2": {"on_each_member's_sign": {"agree": 0, "disagree": 0, "too_close_to_tell": 3}, "on_each_pair's_order": {"agree": 0, "disagree": 0, "too_close_to_tell": 3}, "mean_difference": 0.0, "mean_absolute_difference_as_percent_of_the_mean_size": null, "mean_absolute_difference_in_changes_between_members_as_percent_of_their_mean_size": null}, "optB88-vdW against rev-vdW-DF2": {"on_each_member's_sign": {"agree": 0, "disagree": 0, "too_close_to_tell": 3}, "on_each_pair's_order": {"agree": 0, "disagree": 0, "too_close_to_tell": 3}, "mean_difference": 0.0, "mean_absolute_difference_as_percent_of_the_mean_size": null, "mean_absolute_difference_in_changes_between_members_as_percent_of_their_mean_size": null}, "RPBE against rev-vdW-DF2": {"on_each_member's_sign": {"agree": 0, "disagree": 0, "too_close_to_tell": 3}, "on_each_pair's_order": {"agree": 0, "disagree": 0, "too_close_to_tell": 3}, "mean_difference": 0.0, "mean_absolute_difference_as_percent_of_the_mean_size": null, "mean_absolute_difference_in_changes_between_members_as_percent_of_their_mean_size": null}}}]}